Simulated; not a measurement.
{"formula": "FrSnS3", "space_group": "P-1", "property": "Bader charges", "method": {"name": "r²SCAN+rVV10, with Bader's analysis of the density", "program": "our DFT code", "known_error": "In our tests on over 100 crystals, our DFT code's and VASP's mean charges of an element differed by 0.01 e in the median, and by about 0.3 e at most, in perchlorates, where our DFT code's match a calculation with all the electrons."}, "notes": ["Sites are numbered by element in the order of the structure's list, and are given only where an element's atoms differ by 0.05 e or more.", "A Bader charge is not an oxidation state: in a salt it's usually smaller, and in an alloy it also counts how the atoms share the space.", "Our own script averages the atoms' charges, and gives any maximum of the density on a bond between two like atoms of a non-metal or metalloid to those atoms.", "The values leave out spin–orbit coupling.", "The remaining notes are on the crystal's structure and ground state.", "Nearly all the compounds of Fr from which the hull is built are copies of like elements' compounds, so a missing competing phase is likelier than usual.", "The gap in r²SCAN+rVV10 is typically 20 to 30% too narrow, by our tests."], "structure": {"cell": {"a": 6.831, "b": 7.164, "c": 7.698, "alpha": 93.82, "beta": 115.42, "gamma": 109.34}, "sites": [["Fr", "2i", 0.2316, 0.179, 0.3724], ["Sn", "2i", 0.2238, 0.5148, 0.9263], ["S", "2i", 0.1685, 0.6063, 0.6054], ["S", "2i", 0.2159, 0.6964, 0.1998], ["S", "2i", 0.344, 0.2312, 0.9495]], "relaxed_in": "r²SCAN+rVV10", "starting_structure": "a guess, made by putting other elements into another crystal's structure, with its cell estimated from like compounds, by learned potentials and a fit to DFT's volumes"}, "values": {"mean_charges_e": {"Fr": 0.84, "Sn": 1.63, "S": -0.82}, "charges_of_unlike_sites_e": {"S1": -0.52, "S2": -0.97, "S3": -0.97}, "mean_basin_volumes_Å3": {"Fr": 42.6, "Sn": 16.7, "S": 32.1}}, "ground_state": {"method": "r²SCAN+rVV10", "program": "our DFT code", "energy_above_hull_meV_per_atom": 0, "magnetic_order": "none"}, "run_times": {"this_property": ["Our DFT code, r²SCAN+rVV10 single point with Bader charges (10 atoms, 144 k-points): 10 s on 16 vCPUs (AMD EPYC)."]}}